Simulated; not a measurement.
{"material": "Fm-3m CeO₂(111) on R-3m Sr₂NI(0001)", "family": "junctions of semiconductors and insulators", "design": {"substrate": "Sr2NI", "film": "CeO2", "fit": 1}, "method": "One abrupt interface between two stoichiometric slabs in vacuum, at 0 K, with the film strained to the substrate. Indices are on the axes of each space group's standard setting. Each crystal was relaxed beforehand in r²SCAN+rVV10 in VASP. The learned potential PET-MAD ranked its faces and endings, and with D3 chose the arrangement, and but for magnetic metals and some other magnets set the film's thinning and inner displacements and each slab's far face, which DFT holds as they are. r²SCAN+rVV10 in our DFT code (PAW, 480 eV, dipole correction) relaxed up to 6 Å on each side of the interface, and the same atoms of each slab alone, for up to three pairs of endings. The values are those of the pair with the highest work of separation less the cost of its two cuts, which is the potential's less what the bare slabs gain in DFT. Band edges are those of the unstrained bulk crystals in HSE06, plus any spin–orbit shift from r²SCAN in VASP, lined up by the atoms' potentials in each slab's middle, and followed to the interface along any field there.", "check_against_measurements": {"summary": "The valence offsets were compared with published measurements on 103 pairs, whatever face was measured, and the conduction offsets on 40, many of them derived from measured gaps. They were 0.91 and 0.93 eV off (root mean square). Half of the valence offsets were within 0.38 eV, but 19 missed by over 1 eV, and the worst by 3.9 eV. Sorted afterwards, those with a face that is said to be made neutral by a partly filled plane, or with a warning of a field, did no better than predicting no change, and those with a gap of over 6 eV were about 1.2 eV off. The work and the dipole are unchecked. About a fifth of the library was added after this comparison: most of its magnets, ordered alloys and semimetals, every crystal of over 24 atoms, and those with Pr, Nd or a noble gas.", "properties": {"valence offset": {"bar": "missed, with a mean error in a change of 0.92 eV, against a bar of 0.35 and 1.76 for predicting no change", "least_change_taken_as_resolved": "0.95 eV"}, "conduction offset": {"bar": "missed, with a mean error in a change of 0.70 eV, against a bar of 0.35 and 1.42 for predicting no change", "least_change_taken_as_resolved": "0.95 eV"}}}, "known_limit": "Our DFT code often warns that a k-mesh, which is shifted off Γ, lacks the crystal's symmetry. For 107 bulk crystals with that warning, the HSE06 gaps were within 0.1 eV of VASP's. Its effect on the slabs is untested.", "warnings": ["Nothing tests how far the two crystals would react in time, or whether this interface could be grown. Other faces, endings or oxygen contents can give very different values."], "caution": "Some of these results are doubtful; see the notes after them.", "substrate": {"formula": "Sr2NI", "space_group": "R-3m", "lattice_lengths_A": [4.003, 4.003, 23.135], "face": "(0001)", "cells_in_the_ending": 2, "outer_planes_before_relaxing": "I, Sr₂ at 2.5 Å", "on_the_relaxed_bare_face": "each element's outermost atom lies at a depth of 0.0 Å for I, 2.4 Å for Sr and 3.7 Å for N", "hse06_gap_eV": 2.8, "r2scan_rvv10_gap_without_spin_orbit_coupling_eV": 2.2, "spin_orbit_coupling_included": true, "bare_ionisation_energy_eV": 5.94, "bare_electron_affinity_eV": 3.14}, "film": {"formula": "CeO2", "space_group": "Fm-3m", "lattice_lengths_A": [5.422, 5.422, 5.422], "face": "(111)", "cells_in_the_ending": 1, "outer_planes_before_relaxing": "O, Ce at 0.8 Å, O at 1.6 Å", "on_the_relaxed_bare_face": "each element's outermost atom lies at a depth of 0.0 Å for O and 0.7 Å for Ce", "note": "The lattice lengths are the unstrained crystal's, and the bare levels the strained film's.", "hse06_gap_eV": 3.48, "r2scan_rvv10_gap_without_spin_orbit_coupling_eV": 2.23, "spin_orbit_coupling_included": true, "bare_ionisation_energy_eV": 6.91, "bare_electron_affinity_eV": 3.43}, "fit": "2 cells of CeO₂(111) on 2 of Sr₂NI(0001), with [10-1] along [11-20], in 27.8 Å² and 60 atoms; the film is strained by +4.4% and +4.4% in the plane and −4.4% along its normal", "values": {"valence_offset_eV": -0.61, "conduction_offset_eV": 0.06, "work_of_separation_J_per_m2": 0.23, "shortest_distance_across_A": 3.5, "interface_dipole_eV": 0.36, "alignment": "between types I and II, as the two conduction edges are nearly level"}, "standard_errors": {}, "definitions": {"valence_offset_eV": "The film's valence edge less the substrate's.", "conduction_offset_eV": "The film's conduction edge less the substrate's.", "work_of_separation_J_per_m2": "The energy to part the interface into two relaxed slabs, with the film still strained.", "shortest_distance_across_A": "The shortest distance between an atom of the substrate and one of the film.", "interface_dipole_eV": "How far joining raises the film's levels against the substrate's, from where a common vacuum level puts them."}, "search": ["the learned potential PET-MAD, with D3's dispersion, relaxed 32 placings, and has a work of separation of 0.21 J/m² for this one", "Sr₂NI(0001) is made neutral by a partly filled outer plane, and ends, before relaxing and in 2 cells of its face, in I, Sr₂ at 2.5 Å", "CeO₂ ends, before relaxing and in one cell of its face, in O, Ce at 0.8 Å, O at 1.6 Å"], "other_endings": [], "bonding": "shortest distance across 3.50 Å (Ce–I, the film's atom first); contacts within 1.17 times their covalent radii and 0.7 Å of both atoms' shortest: Ce–I 3.6 per nm² at 3.50 Å", "structure": {"cell_A": [[-2.001, 3.466, 0.0], [-6.004, -3.466, 0.0], [0.0, 0.0, 56.0]], "symbols": "I Sr Sr N N Sr Sr I I Sr Sr N N Sr Sr I I Sr Sr N N Sr Sr I O Ce O O Ce O O Ce O O Ce O O Ce O O Ce O O Ce O O Ce O O Ce O O Ce O O Ce O O Ce O", "substrate_atoms": 24, "positions_from_the_learned_potential_A": [[-2.04, 1.14, 7.2], [-3.96, 0.02, 9.63], [-2.06, 3.43, 9.56], [-2.02, -1.16, 10.94], [-5.99, -1.14, 10.9], [-6.02, 1.15, 12.21], [-1.99, 1.16, 12.24], [-8.01, -0.0, 14.75], [-4.0, -0.0, 14.75], [-4.0, 2.31, 17.29], [-6.0, -1.16, 17.29], [-2.0, 1.16, 18.61], [-6.0, 1.16, 18.61], [-4.0, 0.0, 19.92], [-8.01, 0.0, 19.92], [-6.0, -1.16, 22.47], [-4.0, 2.31, 22.47], [-2.01, 1.14, 24.98], [-6.0, 1.15, 24.99], [-7.99, 0.0, 26.28], [-4.03, -0.02, 26.31], [-3.96, 2.32, 27.63], [-6.03, -1.18, 27.6], [-1.99, 1.13, 29.92], [-4.05, -2.07, 48.8], [-6.04, -0.92, 48.16], [-6.05, -3.23, 47.4], [-6.05, -0.92, 45.95], [-6.05, -3.22, 45.21], [-4.05, -2.07, 44.48], [-6.05, -3.23, 42.96], [-4.05, -2.07, 42.23], [-6.05, -0.91, 41.5], [-4.05, -2.07, 39.97], [-6.05, -0.91, 39.24], [-6.05, -3.23, 38.5], [-6.04, -0.93, 36.98], [-6.06, -3.2, 36.25], [-4.03, -2.14, 35.51], [-6.11, -3.17, 34.02], [-3.96, -2.21, 33.28], [-6.06, -0.73, 32.55], [-2.05, 1.39, 48.8], [-2.04, -0.92, 48.16], [-4.05, 0.24, 47.4], [-2.05, -0.92, 45.95], [-4.05, 0.24, 45.21], [-2.05, 1.39, 44.48], [-4.05, 0.24, 42.96], [-2.05, 1.4, 42.23], [-2.05, -0.91, 41.5], [-2.05, 1.4, 39.97], [-2.05, -0.91, 39.24], [-4.05, 0.24, 38.5], [-2.06, -0.9, 36.98], [-4.04, 0.22, 36.26], [-2.07, 1.46, 35.51], [-3.98, 0.18, 34.08], [-2.16, 1.52, 33.3], [-2.01, -1.08, 32.62]], "relaxed_positions_A": [[-2.04, 1.14, 7.2], [-3.96, 0.02, 9.63], [-2.06, 3.43, 9.56], [-2.02, -1.16, 10.94], [-5.99, -1.14, 10.9], [-6.02, 1.15, 12.21], [-1.99, 1.16, 12.24], [-8.01, 0.0, 14.75], [-4.0, 0.0, 14.75], [-4.0, 2.31, 17.29], [-6.0, -1.16, 17.29], [-2.0, 1.16, 18.61], [-6.0, 1.16, 18.61], [-4.0, 0.0, 19.92], [-8.01, 0.0, 19.92], [-6.0, -1.16, 22.47], [-4.0, 2.31, 22.47], [-2.01, 1.15, 24.98], [-6.0, 1.16, 25.0], [-7.99, 0.01, 26.27], [-4.02, -0.01, 26.3], [-3.96, 2.33, 27.62], [-6.04, -1.18, 27.58], [-2.0, 1.15, 29.96], [-4.05, -2.07, 48.96], [-6.04, -0.91, 48.33], [-6.05, -3.22, 47.56], [-6.05, -0.91, 46.11], [-6.05, -3.21, 45.37], [-4.05, -2.06, 44.64], [-6.05, -3.22, 43.12], [-4.05, -2.06, 42.39], [-6.05, -0.91, 41.66], [-4.05, -2.06, 40.13], [-6.05, -0.91, 39.4], [-6.05, -3.22, 38.66], [-6.04, -0.92, 37.15], [-6.05, -3.2, 36.4], [-4.04, -2.1, 35.66], [-6.08, -3.18, 34.16], [-4.0, -2.13, 33.44], [-6.04, -0.77, 32.73], [-2.05, 1.4, 48.96], [-2.04, -0.91, 48.33], [-4.05, 0.25, 47.56], [-2.05, -0.91, 46.11], [-4.04, 0.25, 45.37], [-2.05, 1.4, 44.64], [-4.05, 0.25, 43.12], [-2.05, 1.41, 42.39], [-2.05, -0.91, 41.66], [-2.05, 1.4, 40.13], [-2.05, -0.91, 39.4], [-4.05, 0.25, 38.66], [-2.05, -0.9, 37.14], [-4.04, 0.24, 36.42], [-2.05, 1.44, 35.65], [-4.01, 0.22, 34.21], [-2.11, 1.47, 33.44], [-2.02, -1.02, 32.78]], "largest_force_eV_per_A": 0.061}, "notes_on_the_results": {"warnings": ["Sr₂NI's bare levels, and so the dipole, are those of its partly filled plane, and may be far from a real surface's. So may the line-up, where the crystals hardly bond."]}, "run_times": ["structure search with the learned potential PET-MAD and D3 (60 atoms): 154 s on 16 vCPUs (Intel Xeon).", "r²SCAN+rVV10 potentials and edges of a bulk crystal in our DFT code (4 atoms): 5 s on 16 vCPUs (AMD EPYC).", "HSE06 band edges of a bulk crystal in our DFT code (4 atoms): 7 s on 16 vCPUs (AMD EPYC).", "r²SCAN+rVV10 potentials and edges of a bulk crystal in our DFT code (3 atoms): 14 s on 16 vCPUs (AMD EPYC).", "HSE06 band edges of a bulk crystal in our DFT code (3 atoms): 74 s on 16 vCPUs (AMD EPYC).", "r²SCAN+rVV10 relaxation of a slab in our DFT code, 2 runs (36 to 60 atoms): 340 to 1,611 s each on 16 vCPUs (AMD EPYC, Intel Xeon).", "r²SCAN+rVV10 single point of a slab in our DFT code, 2 runs (36 to 60 atoms): 173 to 776 s each on 16 vCPUs (AMD EPYC, Intel Xeon).", "r²SCAN+rVV10 relaxation of a slab in our DFT code (24 atoms): 21 s on 16 vCPUs (AMD EPYC).", "r²SCAN+rVV10 single point of a slab in our DFT code (24 atoms): 43 s on 16 vCPUs (AMD EPYC)."]}